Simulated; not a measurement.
{"material": "Pca2₁ ZrO₂(110) on P2/c Lu₂WO₆(001)", "family": "junctions of semiconductors and insulators", "design": {"substrate": "Lu2WO6", "film": "ZrO2 Pca2_1", "fit": 1}, "method": "One abrupt interface between two stoichiometric slabs in vacuum, at 0 K, with the film strained to the substrate. Indices are on the axes of each space group's standard setting. Each crystal was relaxed beforehand in r²SCAN+rVV10 in VASP. The learned potential PET-MAD ranked its faces and endings, and with D3 chose the arrangement, and but for magnetic metals and some other magnets set the film's thinning and inner displacements and each slab's far face, which DFT holds as they are. r²SCAN+rVV10 in our DFT code (PAW, 480 eV, dipole correction) relaxed up to 6 Å on each side of the interface, and the same atoms of each slab alone, for up to three pairs of endings. The values are those of the pair with the highest work of separation less the cost of its two cuts, which is the potential's less what the bare slabs gain in DFT. Band edges are those of the unstrained bulk crystals in HSE06, plus any spin–orbit shift from r²SCAN in VASP, lined up by the atoms' potentials in each slab's middle, and followed to the interface along any field there.", "check_against_measurements": {"summary": "The valence offsets were compared with published measurements on 103 pairs, whatever face was measured, and the conduction offsets on 40, many of them derived from measured gaps. They were 0.91 and 0.93 eV off (root mean square). Half of the valence offsets were within 0.38 eV, but 19 missed by over 1 eV, and the worst by 3.9 eV. Sorted afterwards, those with a face that is said to be made neutral by a partly filled plane, or with a warning of a field, did no better than predicting no change, and those with a gap of over 6 eV were about 1.2 eV off. The work and the dipole are unchecked. About a fifth of the library was added after this comparison: most of its magnets, ordered alloys and semimetals, every crystal of over 24 atoms, and those with Pr, Nd or a noble gas.", "properties": {"valence offset": {"bar": "missed, with a mean error in a change of 0.92 eV, against a bar of 0.35 and 1.76 for predicting no change", "least_change_taken_as_resolved": "0.95 eV"}, "conduction offset": {"bar": "missed, with a mean error in a change of 0.70 eV, against a bar of 0.35 and 1.42 for predicting no change", "least_change_taken_as_resolved": "0.95 eV"}}}, "known_limit": "Where our DFT code holds a lanthanide's 4f shell in the core, it uses pslibrary's PAW files with an added f projector. That projector was set by agreement with VASP, so a repeat in VASP isn't wholly independent.", "warnings": ["The 4f electrons of Lu are held in the core, as for a trivalent atom, by pslibrary's PAW files with an added f projector that was set by agreement with VASP.", "Only those faces of Lu₂WO₆ that have small cells were tried, so it may have one of lower energy.", "Nothing tests how far the two crystals would react in time, or whether this interface could be grown. Other faces, endings or oxygen contents can give very different values."], "substrate": {"formula": "Lu2WO6", "space_group": "P2/c", "lattice_lengths_A": [7.454, 5.209, 11.105], "face": "(001)", "cells_in_the_ending": 1, "outer_planes_before_relaxing": "LuO₂, WO₂ at 0.6 Å, Lu₂O₂ at 2.0 Å, O₂ at 2.4 Å", "on_the_relaxed_bare_face": "each element's outermost atom lies at a depth of 0.0 Å for O, 0.3 Å for Lu and 0.7 Å for W", "hse06_gap_eV": 4.74, "r2scan_rvv10_gap_without_spin_orbit_coupling_eV": 3.73, "spin_orbit_coupling_included": true, "bare_ionisation_energy_eV": 7.8, "bare_electron_affinity_eV": 3.05}, "film": {"formula": "ZrO2", "space_group": "Pca2_1", "lattice_lengths_A": [5.272, 5.064, 5.085], "face": "(110)", "cells_in_the_ending": 1, "outer_planes_before_relaxing": "O, Zr₂O at 0.6 Å, O₂ at 0.9 Å, ZrO₃ at 2.4 Å", "on_the_relaxed_bare_face": "each element's outermost atom lies at a depth of 0.0 Å for O and 0.8 Å for Zr", "note": "The lattice lengths are the unstrained crystal's, and the bare levels the strained film's.", "hse06_gap_eV": 5.5, "r2scan_rvv10_gap_without_spin_orbit_coupling_eV": 4.39, "spin_orbit_coupling_included": true, "bare_ionisation_energy_eV": 7.46, "bare_electron_affinity_eV": 1.95}, "fit": "1 cell of ZrO₂(110) on 1 of Lu₂WO₆(001), with [001] along [010], in 38.8 Å² and 132 atoms; the film is strained by +2.4% and +2.0% in the plane and −1.2% along its normal", "values": {"valence_offset_eV": 0.2, "conduction_offset_eV": 0.96, "work_of_separation_J_per_m2": 3.56, "shortest_distance_across_A": 1.9, "interface_dipole_eV": -0.14, "alignment": "staggered (type II), with the lower conduction edge in Lu₂WO₆ and the higher valence edge in ZrO₂"}, "standard_errors": {"work_of_separation_J_per_m2": 0.17, "valence_offset_eV": 0.13, "conduction_offset_eV": 0.13, "interface_dipole_eV": 0.47, "shortest_distance_across_A": 0.02}, "definitions": {"valence_offset_eV": "The film's valence edge less the substrate's.", "conduction_offset_eV": "The film's conduction edge less the substrate's.", "work_of_separation_J_per_m2": "The energy to part the interface into two relaxed slabs, with the film still strained.", "shortest_distance_across_A": "The shortest distance between an atom of the substrate and one of the film.", "interface_dipole_eV": "How far joining raises the film's levels against the substrate's, from where a common vacuum level puts them.", "standard_errors": "Rough allowances for tied endings, a field in a slab, charge in r²SCAN's bands or a semimetal's gap on the k-mesh. They aren't statistical, and leave out the method's own error."}, "search": ["the learned potential PET-MAD, with D3's dispersion, relaxed 128 placings of 4 pairs of endings, and has a work of separation of 3.47 J/m² for this one", "Lu₂WO₆ ends, before relaxing and in one cell of its face, in LuO₂, WO₂ at 0.6 Å, Lu₂O₂ at 2.0 Å, O₂ at 2.4 Å", "ZrO₂ ends, before relaxing and in one cell of its face, in O, Zr₂O at 0.6 Å, O₂ at 0.9 Å, ZrO₃ at 2.4 Å"], "other_endings": ["in the same DFT with ZrO₂ ending in ZrO₃, Zr at 0.4 Å, O at 0.9 Å, O at 1.3 Å, which ranks 0.03 J/m² behind: valence offset −0.06 eV, conduction offset +0.70 eV, dipole −0.82 eV and work of separation 3.35 J/m², with a bare ionisation energy of 7.04 eV for ZrO₂ and O–W nearest across (its joined cell's furthest atom, of O, moved 0.29 Å)", "in the same DFT with Lu₂WO₆ ending in O, LuO at 1.3 Å, WO₂ at 1.7 Å, Lu₂O₂ at 3.1 Å (the cut goes through a plane of LuO₂, and leaves it partly filled, with O) and ZrO₂ ending in ZrO₃, Zr at 0.4 Å, O at 0.9 Å, O at 1.3 Å, which ranks 0.08 J/m² behind: valence offset −0.05 eV, conduction offset +0.71 eV, dipole −1.09 eV and work of separation 3.22 J/m², with a bare ionisation energy of 8.08 eV for Lu₂WO₆, a bare ionisation energy of 7.04 eV for ZrO₂ and O–W nearest across (its joined cell's furthest atom, of O, moved 3.06 Å; less sure, for a rearranged joined cell and the start of a reaction or of mixing)", "another pair of endings ties with the first, in this ranking or in the potential's alone, so its values could have come first"], "bonding": "shortest distance across 1.90 Å (O–W, the film's atom first); contacts within 1.17 times their covalent radii and 0.7 Å of both atoms' shortest: O–W 2.6 per nm² at 1.90 Å, Zr–O 7.7 per nm² at 1.97–2.31 Å, O–Lu 5.2 per nm² at 2.13–2.33 Å", "structure": {"cell_A": [[5.209, 0.0, 0.0], [0.0, 7.454, 0.0], [0.0, 0.0, 53.76]], "symbols": "O O Lu O W O O O Lu Lu O O W O O Lu O O O O Lu O W O O O Lu Lu O O W O O Lu O O O O Lu O W O O O Lu Lu O O W O O Lu O O O O Lu O W O O O Lu Lu O O W O O Lu O O O Zr Zr O O O O O O Zr Zr O O Zr Zr O O O O O O Zr Zr O O Zr Zr O O O O O O Zr Zr O O Zr Zr O O O O O O Zr Zr O O Zr Zr O O O O O O Zr Zr O", "substrate_atoms": 72, "positions_from_the_learned_potential_A": [[3.69, 3.15, 7.69], [5.04, 6.75, 7.58], [1.86, 3.94, 7.82], [2.34, 6.14, 7.85], [1.25, 0.18, 8.22], [1.17, 1.78, 7.44], [0.28, 4.49, 9.35], [2.74, 0.7, 9.45], [4.2, 2.48, 9.57], [3.92, 6.09, 9.48], [2.71, 4.09, 9.88], [0.21, 0.38, 9.8], [1.25, 4.48, 11.12], [0.75, 2.71, 11.09], [2.4, 6.12, 11.18], [1.68, 0.71, 11.48], [5.02, 5.59, 11.51], [3.38, 2.05, 11.79], [1.82, 4.29, 12.88], [0.17, 0.74, 13.07], [3.57, 5.61, 13.17], [2.8, 0.18, 13.44], [3.93, 1.84, 13.54], [4.48, 3.6, 13.54], [5.02, 5.97, 14.75], [2.5, 2.25, 14.8], [0.96, 3.88, 15.01], [1.24, 0.15, 15.01], [2.5, 5.51, 15.23], [5.02, 1.79, 15.27], [3.93, 5.92, 16.48], [4.48, 4.16, 16.48], [2.8, 0.12, 16.58], [3.57, 2.15, 16.85], [0.17, 7.02, 16.95], [1.82, 3.47, 17.14], [3.39, 5.72, 18.25], [5.04, 2.17, 18.43], [1.64, 7.04, 18.54], [2.41, 1.61, 18.81], [1.28, 3.27, 18.9], [0.73, 5.03, 18.91], [0.19, 7.4, 20.12], [2.7, 3.68, 20.16], [4.25, 5.31, 20.38], [3.97, 1.58, 20.38], [2.7, 6.94, 20.59], [0.19, 3.22, 20.64], [1.28, 7.35, 21.85], [0.73, 5.59, 21.85], [2.41, 1.55, 21.94], [1.64, 3.58, 22.21], [5.04, 0.99, 22.32], [3.39, 4.9, 22.5], [1.82, 7.16, 23.61], [0.13, 3.58, 23.81], [3.58, 1.04, 23.92], [2.77, 3.03, 24.18], [3.92, 4.72, 24.27], [4.48, 6.46, 24.28], [5.01, 1.38, 25.57], [2.49, 5.08, 25.47], [0.97, 6.73, 25.79], [1.22, 3.04, 25.76], [2.52, 0.96, 25.99], [5.0, 4.68, 26.02], [3.88, 1.33, 27.28], [4.5, 7.08, 27.37], [2.67, 3.01, 27.43], [3.55, 5.0, 27.65], [0.07, 2.48, 27.8], [1.86, 6.31, 27.74], [4.27, 5.56, 46.32], [3.61, 7.34, 45.47], [4.23, 3.76, 45.47], [3.13, 1.93, 45.52], [1.9, 6.46, 45.41], [0.54, 2.51, 45.61], [2.77, 4.13, 44.01], [4.82, 7.04, 43.94], [0.16, 4.27, 43.74], [1.57, 2.36, 43.92], [1.44, 5.94, 43.55], [2.38, 0.5, 43.32], [4.93, 2.02, 42.69], [4.05, 4.05, 42.1], [4.14, 0.28, 42.03], [2.81, 5.78, 41.91], [2.34, 2.87, 41.81], [0.2, 6.01, 41.74], [2.84, 0.52, 40.39], [4.91, 3.54, 40.36], [0.24, 0.7, 40.22], [1.55, 6.25, 40.12], [1.53, 2.41, 40.0], [2.29, 4.42, 39.53], [4.89, 5.95, 39.02], [4.14, 0.51, 38.55], [4.15, 4.12, 38.44], [2.84, 2.22, 38.33], [2.31, 6.83, 38.19], [0.23, 2.39, 38.16], [2.84, 4.39, 36.78], [4.91, 7.42, 36.75], [0.24, 4.57, 36.62], [1.55, 2.67, 36.51], [1.53, 6.29, 36.39], [2.29, 0.85, 35.92], [4.89, 2.37, 35.41], [4.14, 4.38, 34.95], [4.15, 0.54, 34.83], [2.84, 6.09, 34.72], [2.31, 3.25, 34.58], [0.23, 6.27, 34.56], [2.88, 0.78, 33.16], [4.86, 3.92, 33.13], [0.24, 1.0, 32.95], [1.61, 6.58, 32.95], [1.44, 2.78, 32.81], [2.29, 4.71, 32.42], [0.04, 6.22, 31.59], [4.17, 0.85, 31.24], [3.99, 4.54, 31.18], [2.77, 2.44, 31.22], [2.76, 6.77, 31.01], [0.16, 2.94, 30.91], [2.42, 4.44, 29.64], [0.55, 0.72, 29.87], [4.89, 5.04, 29.32], [1.57, 2.55, 29.37], [1.25, 6.28, 29.61], [3.17, 1.16, 29.02]], "relaxed_positions_A": [[3.69, 3.15, 7.69], [5.04, 6.75, 7.58], [1.86, 3.94, 7.82], [2.34, 6.14, 7.85], [1.25, 0.18, 8.22], [1.17, 1.78, 7.44], [0.28, 4.49, 9.35], [2.74, 0.7, 9.45], [4.2, 2.48, 9.57], [3.92, 6.09, 9.48], [2.71, 4.09, 9.88], [0.21, 0.38, 9.8], [1.25, 4.48, 11.12], [0.75, 2.71, 11.09], [2.4, 6.12, 11.18], [1.68, 0.71, 11.48], [5.02, 5.59, 11.51], [3.38, 2.05, 11.79], [1.82, 4.29, 12.88], [0.17, 0.74, 13.07], [3.57, 5.61, 13.17], [2.8, 0.18, 13.44], [3.93, 1.84, 13.54], [4.48, 3.6, 13.54], [5.02, 5.97, 14.75], [2.5, 2.25, 14.8], [0.96, 3.88, 15.01], [1.24, 0.15, 15.01], [2.5, 5.51, 15.23], [5.02, 1.79, 15.27], [3.93, 5.92, 16.48], [4.48, 4.16, 16.48], [2.8, 0.12, 16.58], [3.57, 2.15, 16.85], [0.17, 7.02, 16.95], [1.82, 3.47, 17.14], [3.39, 5.72, 18.25], [5.04, 2.17, 18.43], [1.64, 7.04, 18.54], [2.41, 1.61, 18.81], [1.28, 3.27, 18.9], [0.73, 5.03, 18.91], [0.19, 7.4, 20.12], [2.7, 3.68, 20.16], [4.25, 5.31, 20.38], [3.97, 1.58, 20.38], [2.7, 6.94, 20.59], [0.19, 3.22, 20.64], [1.28, 7.35, 21.85], [0.73, 5.59, 21.85], [2.41, 1.55, 21.94], [1.64, 3.58, 22.21], [5.04, 0.99, 22.32], [3.39, 4.9, 22.5], [1.82, 7.16, 23.61], [0.15, 3.59, 23.8], [3.56, 1.02, 23.89], [2.79, 3.03, 24.16], [3.92, 4.71, 24.27], [4.46, 6.47, 24.29], [5.0, 1.39, 25.52], [2.47, 5.08, 25.47], [0.96, 6.72, 25.76], [1.23, 3.04, 25.73], [2.51, 0.94, 25.94], [5.0, 4.66, 26.01], [3.89, 1.33, 27.21], [4.49, 7.07, 27.31], [2.71, 3.0, 27.36], [3.54, 5.01, 27.6], [0.12, 2.44, 27.74], [1.85, 6.32, 27.69], [4.28, 5.56, 46.26], [3.61, 7.34, 45.41], [4.24, 3.76, 45.4], [3.14, 1.93, 45.46], [1.91, 6.45, 45.35], [0.55, 2.51, 45.55], [2.77, 4.13, 43.94], [4.83, 7.04, 43.87], [0.17, 4.27, 43.68], [1.58, 2.36, 43.86], [1.44, 5.94, 43.49], [2.38, 0.5, 43.26], [4.94, 2.02, 42.63], [4.06, 4.04, 42.04], [4.15, 0.27, 41.97], [2.81, 5.78, 41.84], [2.34, 2.87, 41.75], [0.21, 6.01, 41.67], [2.84, 0.52, 40.32], [4.92, 3.54, 40.3], [0.25, 0.69, 40.16], [1.55, 6.25, 40.05], [1.54, 2.41, 39.93], [2.3, 4.42, 39.47], [4.9, 5.94, 38.96], [4.14, 0.51, 38.49], [4.16, 4.12, 38.37], [2.85, 2.22, 38.27], [2.31, 6.83, 38.13], [0.24, 2.39, 38.1], [2.84, 4.39, 36.72], [4.92, 7.42, 36.69], [0.25, 4.57, 36.55], [1.55, 2.67, 36.45], [1.54, 6.28, 36.33], [2.3, 0.85, 35.86], [4.9, 2.37, 35.35], [4.14, 4.38, 34.88], [4.16, 0.54, 34.77], [2.85, 6.09, 34.66], [2.31, 3.25, 34.52], [0.24, 6.27, 34.49], [2.89, 0.78, 33.1], [4.86, 3.91, 33.07], [0.26, 0.99, 32.89], [1.62, 6.58, 32.88], [1.44, 2.78, 32.75], [2.28, 4.7, 32.36], [0.04, 6.21, 31.53], [4.18, 0.84, 31.17], [3.98, 4.52, 31.11], [2.79, 2.44, 31.16], [2.76, 6.76, 30.96], [0.18, 2.92, 30.85], [2.42, 4.44, 29.56], [0.57, 0.71, 29.81], [4.88, 5.01, 29.26], [1.58, 2.54, 29.32], [1.23, 6.25, 29.56], [3.2, 1.16, 28.97]], "largest_force_eV_per_A": 0.011}, "run_times": ["structure search with the learned potential PET-MAD and D3 (132 atoms): 706 s on 16 vCPUs (AMD EPYC).", "r²SCAN+rVV10 potentials and edges of a bulk crystal in our DFT code (36 atoms): 31 s on 16 vCPUs (AMD EPYC).", "HSE06 band edges of a bulk crystal in our DFT code (36 atoms): 98 s on 60 vCPUs (AMD EPYC).", "r²SCAN+rVV10 potentials and edges of a bulk crystal in our DFT code (12 atoms): 8 s on 16 vCPUs (Intel Xeon).", "HSE06 band edges of a bulk crystal in our DFT code (12 atoms): 8 s on 16 vCPUs (AMD EPYC).", "r²SCAN+rVV10 relaxation of a slab in our DFT code, 5 runs (72 to 132 atoms): 217 to 1,482 s each on 16 vCPUs (AMD EPYC).", "r²SCAN+rVV10 single point of a slab in our DFT code, 5 runs (72 to 132 atoms): 118 to 586 s each on 16 vCPUs (AMD EPYC).", "r²SCAN+rVV10 relaxation of a slab in our DFT code, 2 runs (60 atoms): 59 to 61 s each on 16 vCPUs (AMD EPYC).", "r²SCAN+rVV10 single point of a slab in our DFT code, 2 runs (60 atoms): 36 to 37 s each on 16 vCPUs (AMD EPYC)."]}